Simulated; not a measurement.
{"material": "Pnma LaScO₃(100) on F-43m SiGe(110)", "family": "junctions of semiconductors and insulators", "design": {"substrate": "SiGe", "film": "LaScO3", "fit": 1}, "method": "One abrupt interface between two stoichiometric slabs in vacuum, at 0 K, with the film strained to the substrate. Indices are on the axes of each space group's standard setting. Each crystal was relaxed beforehand in r²SCAN+rVV10 in VASP. The learned potential PET-MAD ranked its faces and endings, and with D3 chose the arrangement, and but for magnetic metals and some other magnets set the film's thinning and inner displacements and each slab's far face, which DFT holds as they are. r²SCAN+rVV10 in our DFT code (PAW, 480 eV, dipole correction) relaxed up to 6 Å on each side of the interface, and the same atoms of each slab alone, for up to three pairs of endings. The values are those of the pair with the highest work of separation less the cost of its two cuts, which is the potential's less what the bare slabs gain in DFT. Band edges are those of the unstrained bulk crystals in HSE06, plus any spin–orbit shift from r²SCAN in VASP, lined up by the atoms' potentials in each slab's middle, and followed to the interface along any field there.", "check_against_measurements": {"summary": "The valence offsets were compared with published measurements on 103 pairs, whatever face was measured, and the conduction offsets on 40, many of them derived from measured gaps. They were 0.91 and 0.93 eV off (root mean square). Half of the valence offsets were within 0.38 eV, but 19 missed by over 1 eV, and the worst by 3.9 eV. Sorted afterwards, those with a face that is said to be made neutral by a partly filled plane, or with a warning of a field, did no better than predicting no change, and those with a gap of over 6 eV were about 1.2 eV off. The work and the dipole are unchecked. About a fifth of the library was added after this comparison: most of its magnets, ordered alloys and semimetals, every crystal of over 24 atoms, and those with Pr, Nd or a noble gas.", "properties": {"valence offset": {"bar": "missed, with a mean error in a change of 0.92 eV, against a bar of 0.35 and 1.76 for predicting no change", "least_change_taken_as_resolved": "0.95 eV"}, "conduction offset": {"bar": "missed, with a mean error in a change of 0.70 eV, against a bar of 0.35 and 1.42 for predicting no change", "least_change_taken_as_resolved": "0.95 eV"}}}, "known_limit": "Our DFT code often warns that a k-mesh, which is shifted off Γ, lacks the crystal's symmetry. For 107 bulk crystals with that warning, the HSE06 gaps were within 0.1 eV of VASP's. Its effect on the slabs is untested.", "warnings": ["Nothing tests how far the two crystals would react in time, or whether this interface could be grown. Other faces, endings or oxygen contents can give very different values."], "caution": "Some of these results are doubtful; see the notes after them.", "substrate": {"formula": "SiGe", "space_group": "F-43m", "lattice_lengths_A": [5.53, 5.53, 5.53], "face": "(110)", "cells_in_the_ending": 1, "outer_planes_before_relaxing": "SiGe, SiGe at 2.0 Å", "on_the_relaxed_bare_face": "each element's outermost atom lies at a depth of 0.0 Å for Ge and 0.8 Å for Si", "hse06_gap_eV": 1.01, "r2scan_rvv10_gap_without_spin_orbit_coupling_eV": 0.72, "spin_orbit_coupling_included": true, "bare_ionisation_energy_eV": 5.16, "bare_electron_affinity_eV": 4.15}, "film": {"formula": "LaScO3", "space_group": "Pnma", "lattice_lengths_A": [5.786, 8.083, 5.672], "face": "(100)", "cells_in_the_ending": 1, "outer_planes_before_relaxing": "O₂, LaSc₂O at 1.1 Å, LaO at 1.4 Å, O₂ at 2.4 Å", "on_the_relaxed_bare_face": "each element's outermost atom lies at a depth of 0.0 Å for O, 0.6 Å for La and 0.9 Å for Sc", "note": "The lattice lengths are the unstrained crystal's, and the bare levels the strained film's.", "hse06_gap_eV": 5.84, "r2scan_rvv10_gap_without_spin_orbit_coupling_eV": 4.51, "spin_orbit_coupling_included": true, "bare_ionisation_energy_eV": 7.01, "bare_electron_affinity_eV": 1.17}, "fit": "1 cell of LaScO₃(100) on 2 of SiGe(110), with [001] along [001], in 43.3 Å² and 122 atoms; the film is strained by −2.5% and −3.2% in the plane and +2.5% along its normal", "values": {"valence_offset_eV": -3.87, "conduction_offset_eV": 0.96, "work_of_separation_J_per_m2": 1.88, "shortest_distance_across_A": 1.7, "interface_dipole_eV": -2.02, "alignment": "straddling (type I), with the lower conduction edge in SiGe and the higher valence edge in SiGe"}, "standard_errors": {}, "definitions": {"valence_offset_eV": "The film's valence edge less the substrate's.", "conduction_offset_eV": "The film's conduction edge less the substrate's.", "work_of_separation_J_per_m2": "The energy to part the interface into two relaxed slabs, with the film still strained.", "shortest_distance_across_A": "The shortest distance between an atom of the substrate and one of the film.", "interface_dipole_eV": "How far joining raises the film's levels against the substrate's, from where a common vacuum level puts them."}, "search": ["the learned potential PET-MAD, with D3's dispersion, relaxed 32 placings, and has a work of separation of 2.00 J/m² for this one", "SiGe ends, before relaxing and in one cell of its face, in SiGe, SiGe at 2.0 Å", "LaScO₃ ends, before relaxing and in one cell of its face, in O₂, LaSc₂O at 1.1 Å, LaO at 1.4 Å, O₂ at 2.4 Å", "the far face of SiGe, away from the interface, is capped with hydrogen, which the count of atoms includes"], "other_endings": [], "bonding": "shortest distance across 1.70 Å (O–Si, the film's atom first); contacts within 1.17 times their covalent radii and 0.7 Å of both atoms' shortest: O–Si 4.6 per nm² at 1.70 Å, La–Ge 4.6 per nm² at 2.98–3.18 Å, Sc–Ge 4.6 per nm² at 3.37–3.39 Å", "structure": {"cell_A": [[0.0, 5.53, 0.0], [-7.821, 0.0, 0.0], [0.0, 0.0, 57.6]], "symbols": "Ge Si Ge Si Ge Si Ge Si Ge Si Ge Si Ge Si Ge Si Ge Si Ge Si Ge Si Ge Si H H Ge Si Ge Si Ge Si Ge Si Ge Si Ge Si Ge Si Ge Si Ge Si Ge Si Ge Si Ge Si H H O O La O Sc Sc O La O O O O La O Sc Sc O La O O O O La O Sc Sc O La O O O O La O Sc Sc O La O O O O La O Sc Sc O La O O O O La O Sc Sc O La O O O O La O Sc Sc O La O O", "substrate_atoms": 52, "positions_from_the_learned_potential_A": [[-1.95, 2.75, 8.09], [-7.81, 1.4, 8.07], [-3.9, 0.0, 10.01], [-1.95, 4.15, 10.01], [-1.95, 2.77, 11.96], [-3.91, 1.38, 11.96], [-3.91, 0.0, 13.92], [-1.96, 4.15, 13.92], [-1.96, 2.77, 15.87], [-3.91, 1.38, 15.87], [-3.91, 5.53, 17.83], [-1.96, 4.15, 17.83], [-1.96, 2.77, 19.78], [-3.91, 1.38, 19.78], [-3.91, 0.0, 21.74], [-1.96, 4.15, 21.74], [-1.96, 2.77, 23.69], [-3.91, 1.38, 23.69], [-3.91, 5.52, 25.64], [-1.95, 4.14, 25.66], [-1.96, 2.76, 27.61], [-3.92, 1.38, 27.59], [-3.91, 0.19, 29.6], [-2.02, 4.22, 29.52], [-1.95, 3.64, 6.84], [-7.81, 0.52, 6.87], [-5.86, 2.75, 8.09], [-3.9, 1.4, 8.07], [-7.81, 0.0, 10.01], [-5.86, 4.15, 10.01], [-5.86, 2.77, 11.96], [-7.82, 1.38, 11.96], [0.0, 0.0, 13.92], [-5.87, 4.15, 13.92], [-5.87, 2.77, 15.87], [0.0, 1.38, 15.87], [0.0, 5.53, 17.83], [-5.87, 4.15, 17.83], [-5.87, 2.77, 19.78], [0.0, 1.38, 19.78], [0.0, 0.0, 21.74], [-5.87, 4.15, 21.74], [-5.87, 2.77, 23.69], [0.0, 1.38, 23.69], [-7.82, 0.0, 25.65], [-5.88, 4.14, 25.66], [-5.87, 2.76, 27.61], [-0.0, 1.37, 27.63], [-7.82, 0.1, 29.62], [-5.81, 4.23, 29.52], [-5.86, 3.64, 6.84], [-3.9, 0.52, 6.87], [-6.0, 5.26, 50.76], [-1.85, 5.25, 50.76], [-3.93, 4.46, 50.13], [-0.02, 2.16, 50.2], [-1.88, 1.5, 49.8], [-5.97, 1.5, 49.8], [-3.93, 1.31, 49.82], [-0.02, 4.39, 49.63], [-5.5, 3.26, 48.65], [-2.35, 3.26, 48.65], [-6.26, 0.57, 48.06], [-1.59, 0.57, 48.06], [-3.93, 1.75, 47.25], [-0.02, 3.86, 47.12], [-1.97, 4.39, 46.91], [-5.89, 4.39, 46.91], [-3.93, 4.96, 46.73], [-0.01, 1.58, 46.55], [-5.48, 2.75, 45.71], [-2.37, 2.75, 45.71], [-6.28, 5.51, 45.14], [-1.57, 5.51, 45.14], [-3.92, 4.34, 44.25], [-0.02, 2.2, 44.15], [-1.97, 1.65, 43.94], [-5.88, 1.65, 43.94], [-3.93, 1.1, 43.73], [-0.02, 4.48, 43.62], [-5.48, 3.31, 42.74], [-2.37, 3.31, 42.74], [-6.28, 0.55, 42.18], [-1.57, 0.55, 42.18], [-3.93, 1.72, 41.29], [-0.02, 3.86, 41.18], [-1.97, 4.41, 40.97], [-5.88, 4.41, 40.97], [-3.93, 4.96, 40.77], [-0.01, 1.58, 40.66], [-5.48, 2.75, 39.78], [-2.37, 2.75, 39.78], [-6.28, 5.51, 39.21], [-1.57, 5.51, 39.2], [-3.92, 4.34, 38.32], [-0.02, 2.2, 38.22], [-1.97, 1.65, 38.01], [-5.88, 1.65, 38.01], [-3.93, 1.1, 37.8], [-0.02, 4.48, 37.69], [-5.48, 3.31, 36.81], [-2.37, 3.31, 36.81], [-6.27, 0.56, 36.25], [-1.59, 0.56, 36.26], [-3.93, 1.7, 35.24], [-0.02, 3.95, 35.17], [-1.99, 4.43, 35.13], [-5.86, 4.43, 35.13], [-3.93, 4.91, 34.89], [-0.02, 1.6, 34.8], [-5.62, 2.84, 33.82], [-2.23, 2.84, 33.82], [-6.18, 0.0, 33.32], [-1.66, 0.01, 33.33], [-3.93, 4.41, 32.49], [-0.02, 2.01, 32.44], [-2.03, 1.64, 32.1], [-5.83, 1.64, 32.1], [-3.93, 1.25, 32.61], [-0.02, 4.28, 32.28], [-5.72, 3.4, 30.99], [-2.12, 3.4, 30.98]], "relaxed_positions_A": [[-1.95, 2.75, 8.09], [-7.81, 1.4, 8.07], [-3.9, 0.0, 10.01], [-1.95, 4.15, 10.01], [-1.95, 2.77, 11.96], [-3.91, 1.38, 11.96], [-3.91, 0.0, 13.92], [-1.96, 4.15, 13.92], [-1.96, 2.77, 15.87], [-3.91, 1.38, 15.87], [-3.91, 5.53, 17.83], [-1.96, 4.15, 17.83], [-1.96, 2.77, 19.78], [-3.91, 1.38, 19.78], [-3.91, 0.0, 21.74], [-1.96, 4.15, 21.74], [-1.96, 2.77, 23.69], [-3.91, 1.38, 23.69], [-3.91, 5.52, 25.65], [-1.95, 4.15, 25.66], [-1.96, 2.77, 27.62], [-3.91, 1.39, 27.58], [-3.91, 0.21, 29.63], [-2.02, 4.23, 29.52], [-1.95, 3.64, 6.84], [-7.81, 0.52, 6.87], [-5.86, 2.75, 8.09], [-3.9, 1.4, 8.07], [-7.81, 0.0, 10.01], [-5.86, 4.15, 10.01], [-5.86, 2.77, 11.96], [-7.82, 1.38, 11.96], [0.0, 0.0, 13.92], [-5.87, 4.15, 13.92], [-5.87, 2.77, 15.87], [0.0, 1.38, 15.87], [0.0, 5.53, 17.83], [-5.87, 4.15, 17.83], [-5.87, 2.77, 19.78], [0.0, 1.38, 19.78], [0.0, 0.0, 21.74], [-5.87, 4.15, 21.74], [-5.87, 2.77, 23.69], [0.0, 1.38, 23.69], [-7.82, 0.01, 25.65], [-5.87, 4.15, 25.66], [-5.86, 2.77, 27.62], [-0.0, 1.38, 27.62], [-7.82, 0.14, 29.64], [-5.81, 4.23, 29.52], [-5.86, 3.64, 6.84], [-3.9, 0.52, 6.87], [-6.0, 5.23, 50.77], [-1.85, 5.23, 50.77], [-3.93, 4.44, 50.13], [-0.01, 2.14, 50.21], [-1.88, 1.47, 49.8], [-5.97, 1.47, 49.81], [-3.93, 1.29, 49.82], [-0.02, 4.36, 49.64], [-5.5, 3.24, 48.66], [-2.35, 3.24, 48.66], [-6.26, 0.55, 48.06], [-1.59, 0.55, 48.06], [-3.93, 1.73, 47.25], [-0.02, 3.83, 47.12], [-1.97, 4.37, 46.92], [-5.89, 4.37, 46.92], [-3.93, 4.94, 46.74], [-0.01, 1.56, 46.55], [-5.48, 2.72, 45.72], [-2.37, 2.72, 45.71], [-6.28, 5.49, 45.14], [-1.57, 5.49, 45.14], [-3.92, 4.32, 44.26], [-0.01, 2.17, 44.15], [-1.97, 1.62, 43.95], [-5.88, 1.62, 43.95], [-3.93, 1.07, 43.74], [-0.02, 4.46, 43.63], [-5.48, 3.29, 42.74], [-2.37, 3.29, 42.74], [-6.28, 0.52, 42.18], [-1.57, 0.52, 42.18], [-3.93, 1.69, 41.3], [-0.02, 3.84, 41.19], [-1.97, 4.39, 40.98], [-5.88, 4.39, 40.98], [-3.92, 4.94, 40.77], [-0.01, 1.55, 40.67], [-5.48, 2.72, 39.78], [-2.37, 2.72, 39.78], [-6.28, 5.49, 39.21], [-1.57, 5.49, 39.21], [-3.92, 4.32, 38.33], [-0.01, 2.17, 38.22], [-1.97, 1.62, 38.01], [-5.88, 1.62, 38.02], [-3.93, 1.07, 37.81], [-0.02, 4.46, 37.7], [-5.48, 3.29, 36.81], [-2.37, 3.29, 36.81], [-6.28, 0.53, 36.27], [-1.58, 0.53, 36.27], [-3.93, 1.69, 35.21], [-0.02, 3.91, 35.21], [-1.98, 4.41, 35.12], [-5.87, 4.41, 35.12], [-3.93, 4.88, 34.91], [-0.02, 1.57, 34.77], [-5.63, 2.82, 33.81], [-2.22, 2.82, 33.81], [-6.19, -0.01, 33.32], [-1.66, -0.01, 33.32], [-3.92, 4.37, 32.49], [-0.02, 1.96, 32.42], [-2.03, 1.59, 32.05], [-5.83, 1.59, 32.06], [-3.93, 1.25, 32.63], [-0.01, 4.24, 32.25], [-5.72, 3.39, 31.0], [-2.12, 3.39, 31.0]], "largest_force_eV_per_A": 0.05}, "notes_on_the_results": {"warnings": ["Alone, the slab of SiGe has states deep in its gap, as a face that isn't fully reconstructed does. Its bare levels, the dipole and the work may therefore be far from a real surface's, and so may the line-up where the crystals hardly bond.", "In the slab of LaScO₃, the elements' potentials have shifted from the bulk's by amounts that differ by 0.28 eV, and their mean places its edges."]}, "run_times": ["structure search with the learned potential PET-MAD and D3 (122 atoms): 234 s on 16 vCPUs (AMD EPYC).", "r²SCAN+rVV10 potentials and edges of a bulk crystal in our DFT code, 2 runs (2 to 20 atoms): 3 to 11 s each on 16 vCPUs (AMD EPYC).", "HSE06 band edges of a bulk crystal in our DFT code (2 atoms): 4 s on 16 vCPUs (AMD EPYC).", "HSE06 band edges of a bulk crystal in our DFT code (20 atoms): 10 s on 60 vCPUs (AMD EPYC).", "r²SCAN+rVV10 relaxation of a slab in our DFT code, 3 runs (52 to 122 atoms): 53 to 470 s each on 16 vCPUs (AMD EPYC).", "r²SCAN+rVV10 single point of a slab in our DFT code, 3 runs (52 to 122 atoms): 26 to 205 s each on 16 vCPUs (AMD EPYC)."]}